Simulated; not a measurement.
{"material": "P4/nmm LaOF(101) on Fm-3m Mg₂Sn(111)", "family": "junctions of semiconductors and insulators", "design": {"substrate": "Mg2Sn", "film": "LaOF", "fit": 1}, "method": "One abrupt interface between two stoichiometric slabs in vacuum, at 0 K, with the film strained to the substrate. Indices are on the axes of each space group's standard setting. Each crystal was relaxed beforehand in r²SCAN+rVV10 in VASP. The learned potential PET-MAD ranked its faces and endings, and with D3 chose the arrangement, and but for magnetic metals and some other magnets set the film's thinning and inner displacements and each slab's far face, which DFT holds as they are. r²SCAN+rVV10 in our DFT code (PAW, 480 eV, dipole correction) relaxed up to 6 Å on each side of the interface, and the same atoms of each slab alone, for up to three pairs of endings. The values are those of the pair with the highest work of separation less the cost of its two cuts, which is the potential's less what the bare slabs gain in DFT. Band edges are those of the unstrained bulk crystals in HSE06, plus any spin–orbit shift from r²SCAN in VASP, lined up by the atoms' potentials in each slab's middle, and followed to the interface along any field there.", "check_against_measurements": {"summary": "The valence offsets were compared with published measurements on 103 pairs, whatever face was measured, and the conduction offsets on 40, many of them derived from measured gaps. They were 0.91 and 0.93 eV off (root mean square). Half of the valence offsets were within 0.38 eV, but 19 missed by over 1 eV, and the worst by 3.9 eV. Sorted afterwards, those with a face that is said to be made neutral by a partly filled plane, or with a warning of a field, did no better than predicting no change, and those with a gap of over 6 eV were about 1.2 eV off. The work and the dipole are unchecked. About a fifth of the library was added after this comparison: most of its magnets, ordered alloys and semimetals, every crystal of over 24 atoms, and those with Pr, Nd or a noble gas.", "properties": {"valence offset": {"bar": "missed, with a mean error in a change of 0.92 eV, against a bar of 0.35 and 1.76 for predicting no change", "least_change_taken_as_resolved": "0.95 eV"}, "conduction offset": {"bar": "missed, with a mean error in a change of 0.70 eV, against a bar of 0.35 and 1.42 for predicting no change", "least_change_taken_as_resolved": "0.95 eV"}}}, "known_limit": "Our DFT code often warns that a k-mesh, which is shifted off Γ, lacks the crystal's symmetry. For 107 bulk crystals with that warning, the HSE06 gaps were within 0.1 eV of VASP's. Its effect on the slabs is untested.", "warnings": ["Nothing tests how far the two crystals would react in time, or whether this interface could be grown. Other faces, endings or oxygen contents can give very different values."], "caution": "Some of these results are doubtful; see the notes after them.", "substrate": {"formula": "Mg2Sn", "space_group": "Fm-3m", "lattice_lengths_A": [6.737, 6.737, 6.737], "face": "(111)", "cells_in_the_ending": 1, "outer_planes_before_relaxing": "Mg, Sn at 1.0 Å, Mg at 1.9 Å", "on_the_relaxed_bare_face": "each element's outermost atom lies at a depth of 0.0 Å for Mg and 0.6 Å for Sn", "hse06_gap_eV": 0.04, "r2scan_rvv10_gap_without_spin_orbit_coupling_eV": 0.2, "spin_orbit_coupling_included": true, "bare_ionisation_energy_eV": 3.21, "bare_electron_affinity_eV": 3.17}, "film": {"formula": "LaOF", "space_group": "P4/nmm", "lattice_lengths_A": [4.059, 4.059, 5.797], "face": "(101)", "cells_in_the_ending": 1, "outer_planes_before_relaxing": "OF, La₂ at 0.8 Å, OF at 1.7 Å", "on_the_relaxed_bare_face": "each element's outermost atom lies at a depth of 0.0 Å for F, 0.0 Å for O and 0.7 Å for La", "note": "The lattice lengths are the unstrained crystal's, and the bare levels the strained film's.", "hse06_gap_eV": 6.39, "r2scan_rvv10_gap_without_spin_orbit_coupling_eV": 5.02, "spin_orbit_coupling_included": true, "bare_ionisation_energy_eV": 6.59, "bare_electron_affinity_eV": 0.2}, "fit": "2 cells of LaOF(101) on 3 of Mg₂Sn(111), with [1-1-1] along [1-21], in 59.0 Å² and 126 atoms; the film is strained by +1.7% and +1.0% in the plane and −1.1% along its normal", "values": {"valence_offset_eV": -4.35, "conduction_offset_eV": 2.01, "work_of_separation_J_per_m2": 0.89, "shortest_distance_across_A": 1.97, "interface_dipole_eV": -0.97, "alignment": "straddling (type I), with the lower conduction edge in Mg₂Sn and the higher valence edge in Mg₂Sn"}, "standard_errors": {}, "definitions": {"valence_offset_eV": "The film's valence edge less the substrate's.", "conduction_offset_eV": "The film's conduction edge less the substrate's.", "work_of_separation_J_per_m2": "The energy to part the interface into two relaxed slabs, with the film still strained.", "shortest_distance_across_A": "The shortest distance between an atom of the substrate and one of the film.", "interface_dipole_eV": "How far joining raises the film's levels against the substrate's, from where a common vacuum level puts them."}, "search": ["the learned potential PET-MAD, with D3's dispersion, relaxed 32 placings, and has a work of separation of 0.91 J/m² for this one", "Mg₂Sn ends, before relaxing and in one cell of its face, in Mg, Sn at 1.0 Å, Mg at 1.9 Å", "LaOF ends, before relaxing and in one cell of its face, in OF, La₂ at 0.8 Å, OF at 1.7 Å"], "other_endings": [], "bonding": "shortest distance across 1.97 Å (F–Mg, the film's atom first); contacts within 1.17 times their covalent radii and 0.7 Å of both atoms' shortest: F–Mg 1.7 per nm² at 1.97 Å, O–Mg 3.4 per nm² at 2.00–2.03 Å, La–Sn 1.7 per nm² at 3.69 Å", "structure": {"cell_A": [[0.0, 8.252, 0.0], [-7.146, -4.126, 0.0], [0.0, 0.0, 56.0]], "symbols": "Mg Sn Mg Mg Sn Mg Mg Sn Mg Mg Sn Mg Mg Sn Mg Mg Sn Mg Mg Sn Mg Mg Sn Mg Mg Sn Mg Mg Sn Mg Mg Sn Mg Mg Sn Mg Mg Sn Mg Mg Sn Mg Mg Sn Mg Mg Sn Mg Mg Sn Mg Mg Sn Mg O F La La O F O F La La O F O F La La O F O F La La O F O F La La O F O F La La O F O F La La O F O F La La O F O F La La O F O F La La O F O F La La O F O F La La O F", "substrate_atoms": 54, "positions_from_the_learned_potential_A": [[-4.76, -0.0, 7.42], [-2.38, 1.37, 8.07], [-4.76, 2.75, 9.16], [-2.38, 1.37, 11.04], [-4.76, 2.75, 12.05], [-4.76, 0.0, 13.02], [-4.76, 2.75, 14.96], [-4.76, 0.0, 15.94], [-2.38, 1.38, 16.91], [-4.76, 0.0, 18.85], [-2.38, 1.38, 19.83], [-4.76, 2.75, 20.8], [-2.38, 1.38, 22.74], [-4.76, 2.75, 23.72], [-4.77, 0.01, 24.71], [-4.67, 2.77, 26.66], [-4.77, 0.01, 27.55], [-2.32, 0.92, 28.59], [-7.14, 4.13, 7.42], [-4.76, 5.5, 8.07], [-7.14, -1.38, 9.16], [-4.76, 5.5, 11.04], [-7.15, -1.38, 12.05], [0.0, 0.0, 13.02], [-7.15, -1.38, 14.96], [0.0, 0.0, 15.94], [-4.76, -2.75, 16.91], [0.0, 0.0, 18.85], [-4.76, -2.75, 19.83], [-7.15, -1.38, 20.8], [-4.76, -2.75, 22.74], [-0.0, 2.75, 23.72], [-7.14, 4.13, 24.66], [-0.08, 2.78, 26.65], [-7.12, 4.13, 27.45], [-5.09, -2.58, 28.62], [-2.38, 4.13, 7.42], [-0.0, 5.5, 8.07], [-2.38, 6.87, 9.16], [-7.14, 1.37, 11.04], [-2.38, 6.88, 12.05], [-2.38, 4.13, 13.02], [-2.38, 6.88, 14.96], [-2.38, 4.13, 15.94], [-0.0, 5.5, 16.91], [-2.38, 4.13, 18.85], [0.0, 5.5, 19.83], [-2.38, 6.88, 20.8], [0.0, 5.5, 22.74], [-2.38, 6.88, 23.72], [-2.39, 4.11, 24.82], [-2.44, 6.77, 26.62], [-2.42, 4.1, 28.02], [-7.04, 1.5, 28.38], [-6.8, 4.07, 48.57], [-3.2, 1.96, 48.58], [-5.49, -2.31, 47.91], [-5.7, 2.16, 47.73], [-4.42, 4.07, 46.99], [-4.41, -0.07, 46.95], [-5.63, 2.03, 45.37], [-5.61, -2.13, 45.39], [-4.34, 3.93, 44.64], [-4.52, 0.12, 44.44], [-3.24, 2.02, 43.73], [-6.82, 4.1, 43.73], [-4.45, -0.01, 42.06], [-4.44, 4.1, 42.07], [-3.17, 1.89, 41.35], [-6.91, -3.98, 41.15], [-5.63, -2.08, 40.44], [-5.64, 2.06, 40.44], [-6.84, 4.14, 38.78], [-3.27, 2.07, 38.78], [-5.56, -2.21, 38.07], [-5.74, 2.24, 37.87], [-4.46, 4.14, 37.16], [-4.47, 0.02, 37.16], [-5.67, 2.11, 35.49], [-5.66, -2.03, 35.49], [-4.4, 4.02, 34.81], [-4.57, 0.2, 34.6], [-3.25, 2.09, 33.89], [-6.86, 4.22, 33.91], [-4.5, 0.13, 32.16], [-4.78, 3.84, 32.2], [-3.17, 2.09, 31.59], [-7.0, -3.94, 31.22], [-5.49, -2.19, 30.54], [-6.54, 1.9, 30.23], [-3.23, 6.13, 48.57], [-6.78, -0.1, 48.58], [-1.92, -0.25, 47.91], [-2.13, 4.22, 47.73], [-0.85, 6.13, 46.99], [-0.84, 1.99, 46.95], [-2.05, 4.1, 45.37], [-2.03, -0.06, 45.39], [-0.77, 6.0, 44.64], [-0.95, 2.18, 44.44], [-6.81, -0.04, 43.73], [-3.25, 6.16, 43.73], [-0.87, 2.05, 42.06], [-0.87, 6.16, 42.07], [-6.74, -0.17, 41.35], [-3.34, -1.91, 41.15], [-2.06, -0.01, 40.44], [-2.07, 4.12, 40.44], [-3.27, 6.21, 38.78], [-6.84, 0.0, 38.78], [-1.99, -0.14, 38.07], [-2.16, 4.3, 37.87], [-0.89, 6.2, 37.16], [-0.89, 2.09, 37.16], [-2.1, 4.17, 35.49], [-2.09, 0.03, 35.49], [-0.82, 6.1, 34.81], [-0.97, 2.25, 34.63], [-6.85, 0.03, 33.82], [-3.37, 6.23, 33.76], [-0.85, 2.03, 32.2], [-0.96, 6.54, 32.32], [-6.77, -0.2, 31.52], [-3.29, -1.71, 31.28], [-2.17, 0.23, 30.45], [-2.16, 4.36, 31.56]], "relaxed_positions_A": [[-4.76, -0.0, 7.42], [-2.38, 1.37, 8.07], [-4.76, 2.75, 9.16], [-2.38, 1.37, 11.04], [-4.76, 2.75, 12.05], [-4.76, 0.0, 13.02], [-4.76, 2.75, 14.96], [-4.76, 0.0, 15.94], [-2.38, 1.38, 16.91], [-4.76, 0.0, 18.85], [-2.38, 1.38, 19.83], [-4.76, 2.75, 20.8], [-2.38, 1.38, 22.74], [-4.76, 2.75, 23.72], [-4.77, 0.0, 24.7], [-4.67, 2.77, 26.66], [-4.79, 0.01, 27.58], [-2.31, 0.98, 28.52], [-7.14, 4.13, 7.42], [-4.76, 5.5, 8.07], [-7.14, -1.38, 9.16], [-4.76, 5.5, 11.04], [-7.15, -1.38, 12.05], [0.0, 0.0, 13.02], [-7.15, -1.38, 14.96], [0.0, 0.0, 15.94], [-4.76, -2.75, 16.91], [0.0, 0.0, 18.85], [-4.76, -2.75, 19.83], [-7.15, -1.38, 20.8], [-4.76, -2.75, 22.74], [0.0, 2.75, 23.72], [-7.13, 4.13, 24.62], [-0.09, 2.78, 26.64], [-7.11, 4.13, 27.44], [-5.04, -2.62, 28.58], [-2.38, 4.13, 7.42], [-0.0, 5.5, 8.07], [-2.38, 6.87, 9.16], [-7.14, 1.37, 11.04], [-2.38, 6.88, 12.05], [-2.38, 4.13, 13.02], [-2.38, 6.88, 14.96], [-2.38, 4.13, 15.94], [0.0, 5.5, 16.91], [-2.38, 4.13, 18.85], [0.0, 5.5, 19.83], [-2.38, 6.88, 20.8], [0.0, 5.5, 22.74], [-2.38, 6.88, 23.72], [-2.38, 4.11, 24.76], [-2.45, 6.77, 26.63], [-2.42, 4.08, 28.11], [-7.08, 1.5, 28.36], [-6.8, 4.07, 48.52], [-3.2, 1.96, 48.53], [-5.49, -2.31, 47.86], [-5.7, 2.16, 47.68], [-4.42, 4.07, 46.94], [-4.41, -0.07, 46.9], [-5.62, 2.03, 45.32], [-5.6, -2.12, 45.34], [-4.34, 3.93, 44.59], [-4.52, 0.12, 44.4], [-3.23, 2.02, 43.68], [-6.81, 4.1, 43.68], [-4.44, -0.01, 42.02], [-4.44, 4.1, 42.02], [-3.16, 1.89, 41.3], [-6.91, -3.98, 41.1], [-5.63, -2.08, 40.39], [-5.64, 2.06, 40.39], [-6.84, 4.14, 38.73], [-3.26, 2.07, 38.73], [-5.56, -2.21, 38.02], [-5.73, 2.24, 37.82], [-4.46, 4.14, 37.11], [-4.46, 0.03, 37.11], [-5.66, 2.11, 35.44], [-5.66, -2.03, 35.44], [-4.4, 4.02, 34.72], [-4.56, 0.2, 34.52], [-3.24, 2.08, 33.85], [-6.86, 4.24, 33.95], [-4.49, 0.13, 32.11], [-4.86, 3.74, 32.18], [-3.16, 2.1, 31.53], [-7.0, -3.94, 31.13], [-5.48, -2.2, 30.52], [-6.64, 1.91, 30.23], [-3.23, 6.13, 48.52], [-6.77, -0.1, 48.53], [-1.92, -0.25, 47.86], [-2.12, 4.22, 47.68], [-0.84, 6.13, 46.94], [-0.84, 1.99, 46.9], [-2.05, 4.1, 45.32], [-2.03, -0.06, 45.34], [-0.76, 6.0, 44.59], [-0.94, 2.18, 44.4], [-6.81, -0.04, 43.68], [-3.24, 6.16, 43.68], [-0.87, 2.05, 42.02], [-0.86, 6.16, 42.02], [-6.74, -0.17, 41.3], [-3.33, -1.91, 41.1], [-2.06, -0.01, 40.39], [-2.07, 4.12, 40.39], [-3.27, 6.21, 38.73], [-6.83, 0.0, 38.73], [-1.99, -0.14, 38.02], [-2.16, 4.3, 37.82], [-0.88, 6.2, 37.11], [-0.89, 2.09, 37.11], [-2.09, 4.17, 35.44], [-2.09, 0.03, 35.44], [-0.82, 6.09, 34.73], [-0.96, 2.24, 34.55], [-6.84, 0.04, 33.77], [-3.4, 6.24, 33.73], [-0.84, 2.02, 32.15], [-1.02, 6.66, 32.33], [-6.75, -0.23, 31.44], [-3.27, -1.69, 31.21], [-2.16, 0.25, 30.38], [-2.17, 4.39, 31.69]], "largest_force_eV_per_A": 0.063}, "notes_on_the_results": {"warnings": ["r²SCAN all but closes Mg₂Sn's gap, so its edges are less sure."]}, "run_times": ["structure search with the learned potential PET-MAD and D3 (126 atoms): 175 s on 16 vCPUs (AMD EPYC).", "r²SCAN+rVV10 potentials and edges of a bulk crystal in our DFT code, 2 runs (3 to 6 atoms): 4 s each on 16 vCPUs (AMD EPYC).", "HSE06 band edges of a bulk crystal in our DFT code, 2 runs (3 to 6 atoms): 6 to 8 s each on 16 vCPUs (AMD EPYC).", "r²SCAN+rVV10 relaxation of a slab in our DFT code, 3 runs (54 to 126 atoms): 22 to 628 s each on 16 vCPUs (AMD EPYC, Intel Xeon).", "r²SCAN+rVV10 single point of a slab in our DFT code, 3 runs (54 to 126 atoms): 58 to 615 s each on 16 vCPUs (AMD EPYC)."]}